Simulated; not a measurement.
{"formula": "FrSrAs", "space_group": "P4/nmm", "property": "orbital make-up of the electronic states", "method": {"name": "r²SCAN+rVV10, with Löwdin's projections of the states", "program": "our DFT code", "known_error": "In our tests on 61 crystals, our DFT code and VASP agreed within 0.05 eV on a centre and 1 point on a share nine times in ten, but another choice of orbitals often changes a share by 10 to 60% of itself, and typically moves a centre by 0.1 eV, or by 0.3 for an early metal's d and 0.7 for a metal's p."}, "notes": ["Our DFT code projects the states on free atoms' orbitals, made orthogonal by Löwdin's method, and our own script averages over energy, so counts and shares are approximate.", "A shell's centre is the mean energy of the middle 80% of its filled states, over all its element's atoms, and its marks are the means around their 10% and 90% points. Its count includes its share of the bonds, so a formally empty shell has one too.", "Energies are from the valence-band top, and states are counted down to −17 eV. A shell may have gaps between its marks, so its centre is a mean and needn't be a level. Weight in a distant band can pull a mark far out, and the centre too.", "The shares of the highest filled and the lowest empty state are means over any states that are degenerate with them. Those within 0.3 eV can differ, since a flatter band nearby can outweigh that state.", "The empty d shell of Sr is projected on for the shares, and not for the counts.", "The d shell of Sr is wide enough to take in part of the neighbours' states, so its weight in the filled states can be too high.", "The values leave out spin–orbit coupling.", "The remaining notes are on the crystal's structure and ground state.", "Nearly all the compounds of Fr from which the hull is built are copies of like elements' compounds, so a missing competing phase is likelier than usual.", "The gap in r²SCAN+rVV10 is typically 20 to 30% too narrow, by our tests."], "caution": "Some of these results are doubtful; see the notes after them.", "structure": {"origin_choice": 2, "cell": {"a": 5.442, "c": 8.36}, "sites": [["Fr", "2c", 0.25, 0.25, 0.3781], ["Sr", "2a", 0.75, 0.25, 0], ["As", "2c", 0.25, 0.25, 0.8169]], "relaxed_in": "r²SCAN+rVV10", "starting_structure": "a guess, made by putting other elements into another crystal's structure, with its cell estimated from like compounds, by learned potentials and a fit to DFT's volumes"}, "values": {"filled_shells": {"As 4s": {"electrons_per_atom": 1.8, "centre_eV": -8.72, "lower_mark_eV": -9.2, "upper_mark_eV": -8.1}, "As 4p": {"electrons_per_atom": 4.9, "centre_eV": -0.6, "lower_mark_eV": -1.3, "upper_mark_eV": -0.3}}, "shares_within_0.3_eV_of_the_valence_band_top_percent": {"As 4p": 83, "Sr 4d": 10, "the rest": 7}, "shares_within_0.3_eV_of_the_conduction_band_bottom_percent": {"As 4s": 21, "As 4p": 6, "Sr 4d": 3, "the rest": 70}, "shares_of_the_highest_filled_state_percent": {"As 4p": 93, "the rest": 7}, "shares_of_the_lowest_empty_state_percent": {"As 4s": 24, "As 4p": 2, "the rest": 74}}, "ground_state": {"method": "r²SCAN+rVV10", "program": "our DFT code", "energy_above_hull_meV_per_atom": 0, "magnetic_order": "none"}, "notes_on_the_results": {"notes": ["The rest of the states lies in shells that aren't named, such as most elements' outer s, or in no orbital, as between the atoms. At the conduction-band bottom it is so large that the named shells are a poor description. Most metals' empty p shells aren't projected on, so their neighbours' counts and shares take in part of that weight."]}, "run_times": {"this_property": ["Our DFT code, r²SCAN+rVV10 single point with density of states, 2 runs (6 atoms, 75 k-points, 700-point k-mesh for the density of states): 15 to 16 s each on 16 vCPUs (Intel Xeon).", "Of these, the runs added for the analysis of the shells (methods run: r²SCAN+rVV10) used 4.3 vCPU-minutes.", "Of these, the runs added for the analysis of the band edges (methods run: r²SCAN+rVV10) used 4.0 vCPU-minutes.", "A calculation may also rest on runs that weren't added for it."]}}